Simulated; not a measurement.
{"formula": "Ba4PaRu3O12", "space_group": "Cm", "property": "effective masses", "method": {"name": "r²SCAN without spin–orbit coupling or phonons, as the bare bands' conductivity masses, averaged over each edge's carriers at 300 K", "program": "The DFT code and BoltzTraP2 26.3.1"}, "notes": ["A carrier's mass is the harmonic mean over directions.", "The distance to the next band is the least at one k-point, among the states within 0.1 eV of the edge.", "The moments are held in their order, which a real crystal may have lost at 300 K. Another order, even of nearly the same energy, can halve or double a heavy mass.", "Values are capped at 50 mₑ. A heavier mass is only rough, and the interpolation's noise can make it far too light.", "In reality an actinide's 5f bands are much changed by spin–orbit coupling and by correlation, which are left out, so the figures for any edge that is made of them are only a rough guide.", "The remaining notes are on the crystal's structure and ground state.", "The crystal's structure is within 0.1 Å of space group C2/m.", "Few compounds of Pa have been made, so a missing competing phase is likelier than usual.", "The magnetic orders were compared without spin–orbit coupling, which is strong on Ru, and can change which is lowest.", "r²SCAN can choose the wrong magnetic order, or give one to a crystal that really has none."], "caution": "Some of these results are doubtful; see the notes after them.", "structure": {"cell": {"a": 10.139, "b": 5.908, "c": 10.448, "beta": 110.07}, "sites": [["Ba", "2a", 0, 0, 0], ["Ba", "2a", 0.1463, 0, 0.441], ["Ba", "2a", 0.4092, 0, 0.2364], ["Ba", "2a", 0.557, 0, 0.6808], ["Pa", "2a", 0.2785, 0, 0.8405], ["Ru", "2a", 0.6999, 0, 0.0847], ["Ru", "2a", 0.7778, 0, 0.3392], ["Ru", "2a", 0.8575, 0, 0.5966], ["O", "2a", 0.0559, 0, 0.7228], ["O", "2a", 0.5024, 0, 0.9586], ["O", "2a", 0.6612, 0, 0.4638], ["O", "2a", 0.8966, 0, 0.2163], ["O", "4b", 0.1592, 0.2656, 0.2114], ["O", "4b", 0.247, 0.2546, 0.9735], ["O", "4b", 0.3104, 0.2554, 0.708], ["O", "4b", 0.3973, 0.2706, 0.4692]], "relaxed_in": "r²SCAN", "starting_structure": "a guess, made by putting other elements into another crystal's structure, and relaxing or resizing it with learned potentials"}, "values": {"electron_mass_mₑ": 7.9, "electron_masses_by_direction_mₑ": {"along b": 2.8, "at 4° from [101]": "over 50", "at 2° from [10−1]": "over 50"}, "electron_density_of_states_mass_mₑ": 8.5, "effective_density_of_conduction_states_at_300_K_per_cm3": 6.3e+20, "distance_to_the_next_conduction_band_of_its_spin_eV": 0.05, "hole_mass_mₑ": 5.2, "hole_masses_by_direction_mₑ": {"along b": 2.3, "at 6° from c": 9.6, "at 6° from the normal to the bc plane": 32}, "hole_density_of_states_mass_mₑ": 6.1, "effective_density_of_valence_states_at_300_K_per_cm3": 3.8e+20, "distance_to_the_next_valence_band_of_its_spin_eV": 0.0}, "ground_state": {"method": "r²SCAN", "program": "dft", "energy_above_hull_meV_per_atom": 0, "magnetic_order": "antiferromagnetic"}, "notes_on_the_results": {"notes": ["Electrons: 2.75 mₑ along b, 77 at 4° from [101] and 220 at 2° from [10−1], with a harmonic mean of 7.87. Their density-of-states mass, with all bands and valleys, is 8.54 mₑ. At the edge's own wavevector, the next band of its spin lies 0.13 eV higher. Among the states within 0.1 eV of the edge, that vertical distance falls to about 0.05 eV.", "The gap of these bands, 0.24 eV, is well under HSE06's, 1.66, but HSE06 can overstate the gaps of such compounds, so either may be the nearer.", "The real crystal may be a metal, without these band edges.", "The magnetic cell is twice as large as the crystal's primitive cell. That folds the bands, so the next band can be the same one, brought from another wavevector.", "The remaining notes are on the crystal's structure and ground state.", "The crystal's relaxation began in space group R-3m with 20 atoms in the primitive cell, and didn't keep that symmetry.", "The ground state's band edges weren't searched for again with spin–orbit coupling, so its gap with that may be too wide.", "Without a U, the gap in r²SCAN of a compound with moments on an open d shell can be several times too narrow."], "on_the_method": {"known_error": "We have no test on magnets or on bands as narrow as its electrons' and holes', whose masses depend strongly on the functional, and whose real carriers often hop as small polarons."}}, "run_times": {"this_property": ["r²SCAN single point with band energies, 5 runs (40 atoms, 80 k-points, spin-polarised): from 2.1 min (bands at 33 k-points) to 13 min (bands at 320 k-points) on 16 vCPUs (Intel Xeon), summing to 37 min.", "BoltzTraP2, band interpolation and Boltzmann transport (40 atoms, 16 bands, 270 irreducible k-points): 5 s on 4 vCPUs (AMD EPYC).", "Together these used 9.9 vCPU-hours."]}}